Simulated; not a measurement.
{"material": "R-3c TeO₃(11-20) on I4/mmm BaO₂(110)", "family": "junctions of semiconductors and insulators", "design": {"substrate": "BaO2", "film": "TeO3", "fit": 1}, "method": "One abrupt interface between two stoichiometric slabs in vacuum, at 0 K, with the film strained to the substrate. Indices are on the axes of each space group's standard setting. Each crystal was relaxed beforehand in r²SCAN+rVV10 in VASP. The learned potential PET-MAD ranked its faces and endings, and with D3 chose the arrangement, and but for magnetic metals and some other magnets set the film's thinning and inner displacements and each slab's far face, which DFT holds as they are. r²SCAN+rVV10 in our DFT code (PAW, 480 eV, dipole correction) relaxed up to 6 Å on each side of the interface, and the same atoms of each slab alone, for up to three pairs of endings. The values are those of the pair with the highest work of separation less the cost of its two cuts, which is the potential's less what the bare slabs gain in DFT. Band edges are those of the unstrained bulk crystals in HSE06, plus any spin–orbit shift from r²SCAN in VASP, lined up by the atoms' potentials in each slab's middle, and followed to the interface along any field there.", "check_against_measurements": {"summary": "The valence offsets were compared with published measurements on 103 pairs, whatever face was measured, and the conduction offsets on 40, many of them derived from measured gaps. They were 0.91 and 0.93 eV off (root mean square). Half of the valence offsets were within 0.38 eV, but 19 missed by over 1 eV, and the worst by 3.9 eV. Sorted afterwards, those with a face that is said to be made neutral by a partly filled plane, or with a warning of a field, did no better than predicting no change, and those with a gap of over 6 eV were about 1.2 eV off. The work and the dipole are unchecked. About a fifth of the library was added after this comparison: most of its magnets, ordered alloys and semimetals, every crystal of over 24 atoms, and those with Pr, Nd or a noble gas.", "properties": {"valence offset": {"bar": "missed, with a mean error in a change of 0.92 eV, against a bar of 0.35 and 1.76 for predicting no change", "least_change_taken_as_resolved": "0.95 eV"}, "conduction offset": {"bar": "missed, with a mean error in a change of 0.70 eV, against a bar of 0.35 and 1.42 for predicting no change", "least_change_taken_as_resolved": "0.95 eV"}}}, "known_limit": "Our DFT code often warns that a k-mesh, which is shifted off Γ, lacks the crystal's symmetry. For 107 bulk crystals with that warning, the HSE06 gaps were within 0.1 eV of VASP's. Its effect on the slabs is untested.", "warnings": ["Nothing tests how far the two crystals would react in time, or whether this interface could be grown. Other faces, endings or oxygen contents can give very different values."], "caution": "Some of these results are doubtful; see the notes after them.", "substrate": {"formula": "BaO2", "space_group": "I4/mmm", "lattice_lengths_A": [3.79, 3.79, 6.813], "face": "(110)", "cells_in_the_ending": 1, "outer_planes_before_relaxing": "BaO₂, BaO₂ at 2.7 Å", "on_the_relaxed_bare_face": "each element's outermost atom lies at a depth of 0.0 Å for O and 0.0 Å for Ba", "hse06_gap_eV": 3.86, "r2scan_rvv10_gap_without_spin_orbit_coupling_eV": 2.68, "spin_orbit_coupling_included": true, "bare_ionisation_energy_eV": 4.48, "bare_electron_affinity_eV": 0.62}, "film": {"formula": "TeO3", "space_group": "R-3c", "lattice_lengths_A": [4.883, 4.883, 13.041], "face": "(11-20)", "cells_in_the_ending": 1, "outer_planes_before_relaxing": "O, O₂ at 0.8 Å, Te₂ at 1.6 Å, O₃ at 2.4 Å (the cut goes through a plane of O₃, and leaves it partly filled, with O)", "on_the_relaxed_bare_face": "each element's outermost atom lies at a depth of 0.0 Å for O and 1.5 Å for Te", "note": "The lattice lengths are the unstrained crystal's, and the bare levels the strained film's.", "hse06_gap_eV": 3.15, "r2scan_rvv10_gap_without_spin_orbit_coupling_eV": 2.13, "spin_orbit_coupling_included": true, "bare_ionisation_energy_eV": 10.03, "bare_electron_affinity_eV": 6.88}, "fit": "2 cells of TeO₃(11-20) on 4 of BaO₂(110), with [1-100] along [1-11], in 73.0 Å² and 212 atoms; the film is strained by +4.2% and −4.7% in the plane and −0.6% along its normal", "values": {"valence_offset_eV": -0.82, "conduction_offset_eV": -1.53, "work_of_separation_J_per_m2": 0.95, "shortest_distance_across_A": 2.43, "interface_dipole_eV": 4.72, "alignment": "staggered (type II), with the lower conduction edge in TeO₃ and the higher valence edge in BaO₂"}, "standard_errors": {"valence_offset_eV": 0.09, "conduction_offset_eV": 0.09, "interface_dipole_eV": 0.09}, "definitions": {"valence_offset_eV": "The film's valence edge less the substrate's.", "conduction_offset_eV": "The film's conduction edge less the substrate's.", "work_of_separation_J_per_m2": "The energy to part the interface into two relaxed slabs, with the film still strained.", "shortest_distance_across_A": "The shortest distance between an atom of the substrate and one of the film.", "interface_dipole_eV": "How far joining raises the film's levels against the substrate's, from where a common vacuum level puts them.", "standard_errors": "Rough allowances for tied endings, a field in a slab, charge in r²SCAN's bands or a semimetal's gap on the k-mesh. They aren't statistical, and leave out the method's own error."}, "search": ["the learned potential PET-MAD, with D3's dispersion, relaxed 32 placings of 2 pairs of endings, and has a work of separation of 0.95 J/m² for this one", "BaO₂ ends, before relaxing and in one cell of its face, in BaO₂, BaO₂ at 2.7 Å", "TeO₃ ends, before relaxing and in one cell of its face, in O, O₂ at 0.8 Å, Te₂ at 1.6 Å, O₃ at 2.4 Å (the cut goes through a plane of O₃, and leaves it partly filled, with O)"], "other_endings": ["in the same DFT with TeO₃ ending in O₃, Te₂ at 0.9 Å, O₃ at 1.7 Å, O₃ at 2.5 Å, which ranks 0.09 J/m² behind: valence offset −2.43 eV, conduction offset −3.14 eV, dipole +4.40 eV and work of separation 0.98 J/m², with a bare ionisation energy of 11.31 eV for TeO₃ and O–Ba nearest across (its joined cell's furthest atom, of O, moved 0.80 Å; less sure, for a field in a slab, charge in r²SCAN's own bands and states deep in a bare slab's gap)"], "bonding": "shortest distance across 2.43 Å (O–Ba, the film's atom first); contacts within 1.17 times their covalent radii and 0.7 Å of both atoms' shortest: O–Ba 9.6 per nm² at 2.43–2.98 Å", "structure": {"cell_A": [[-8.669, 0.0, 0.0], [-2.295, -8.425, 0.0], [0.0, 0.0, 51.84]], "symbols": "Ba O O Ba O O Ba O O Ba O O Ba O O Ba O O Ba O O Ba O O Ba O O Ba O O Ba O O Ba O O Ba O O Ba O O Ba O O Ba O O Ba O O Ba O O Ba O O Ba O O Ba O O Ba O O Ba O O Ba O O Ba O O Ba O O Ba O O Ba O O O O O Te Te O O O O O O Te Te O O O O O O Te Te O O O O O O Te Te O O O O O O Te Te O O O O O O Te Te O O O O O O Te Te O O O O O O Te Te O O O O O O Te Te O O O O O O Te Te O O O O O O Te Te O O O O O O Te Te O O O O O O Te Te O O O O O O Te Te O O O O O O Te Te O O O O O O Te Te O O O", "substrate_atoms": 84, "positions_from_the_learned_potential_A": [[-8.67, -0.0, 6.71], [-5.41, -2.56, 6.72], [-6.57, -1.65, 6.72], [-5.99, -2.11, 9.36], [-8.08, -0.46, 9.32], [-3.9, -3.75, 9.33], [-7.65, -4.21, 12.04], [-5.41, -2.57, 12.04], [-6.58, -1.65, 12.04], [-5.99, -2.11, 14.72], [-8.08, -0.46, 14.72], [-3.9, -3.75, 14.72], [-7.65, -4.21, 17.4], [-5.41, -2.57, 17.4], [-6.58, -1.65, 17.4], [-6.0, -2.11, 20.24], [-8.08, -0.44, 20.0], [-3.89, -3.75, 20.07], [-7.59, -4.33, 23.32], [-5.39, -2.53, 22.88], [-6.53, -1.69, 22.83], [-4.33, -0.0, 6.71], [-1.07, -2.56, 6.72], [-2.24, -1.65, 6.72], [-1.66, -2.11, 9.36], [-3.75, -0.46, 9.32], [-8.23, -3.75, 9.33], [-3.31, -4.21, 12.04], [-1.07, -2.57, 12.04], [-2.24, -1.65, 12.04], [-1.66, -2.11, 14.72], [-3.75, -0.46, 14.72], [-8.23, -3.75, 14.72], [-3.31, -4.21, 17.4], [-1.07, -2.57, 17.4], [-2.24, -1.65, 17.4], [-1.63, -2.08, 20.09], [-3.77, -0.45, 20.03], [-8.21, -3.78, 20.04], [-3.17, -4.11, 23.07], [-1.08, -2.5, 22.59], [-2.25, -1.66, 22.6], [-7.65, -4.22, 6.71], [-4.39, -6.78, 6.72], [-5.55, -5.86, 6.72], [-4.97, -6.32, 9.36], [-7.06, -4.67, 9.32], [-2.88, -7.97, 9.33], [-4.33, 0.0, 12.04], [-4.39, -6.78, 12.04], [-5.56, -5.86, 12.04], [-4.97, -6.32, 14.72], [-7.06, -4.67, 14.72], [-2.88, -7.96, 14.72], [-4.33, 0.0, 17.4], [-4.39, -6.78, 17.4], [-5.56, -5.86, 17.4], [-4.96, -6.33, 20.09], [-7.06, -4.67, 20.05], [-2.85, -7.97, 20.06], [-6.66, -8.36, 23.23], [-4.33, -6.68, 22.69], [-5.37, -5.76, 22.63], [-3.31, -4.22, 6.71], [-8.72, -6.78, 6.72], [-9.89, -5.86, 6.72], [-9.31, -6.32, 9.36], [-2.73, -4.67, 9.32], [-7.21, -7.97, 9.33], [0.0, 0.0, 12.04], [-8.72, -6.78, 12.04], [-9.89, -5.86, 12.04], [-9.31, -6.32, 14.72], [-2.73, -4.67, 14.72], [-7.21, -7.96, 14.72], [0.0, 0.0, 17.4], [-8.72, -6.78, 17.4], [-9.89, -5.86, 17.4], [-9.32, -6.33, 20.2], [-2.74, -4.65, 20.14], [-7.2, -7.96, 20.12], [-0.22, -0.07, 23.45], [-8.85, -6.86, 22.76], [-9.91, -5.91, 22.81], [-2.54, -8.32, 45.13], [-3.47, -7.11, 44.9], [-9.54, -6.29, 44.32], [-2.13, -7.37, 43.46], [-8.01, -5.15, 43.57], [-3.43, -8.39, 42.53], [-9.43, -4.1, 42.8], [-9.34, -8.41, 42.77], [-2.27, -6.13, 42.0], [-7.86, -6.35, 42.07], [-8.23, -2.06, 41.92], [-6.44, -7.29, 41.14], [-6.88, -0.99, 41.11], [-7.81, -8.34, 40.35], [-10.57, -8.38, 40.27], [-5.06, -8.31, 40.27], [-1.14, -1.96, 39.6], [-3.52, -6.3, 39.56], [-9.41, -6.24, 39.48], [-2.1, -7.3, 38.69], [-8.03, -5.19, 38.69], [-3.47, -8.35, 37.93], [-9.42, -4.23, 37.78], [-9.39, -8.26, 37.78], [-2.31, -6.16, 37.17], [-7.82, -6.33, 37.17], [-8.25, -2.03, 37.02], [-6.44, -7.3, 36.26], [-6.88, -0.98, 36.26], [-7.81, -8.35, 35.5], [-8.27, -0.01, 35.35], [-5.06, -8.26, 35.35], [-1.17, -1.94, 34.74], [-3.49, -6.33, 34.74], [-9.4, -6.24, 34.59], [-2.1, -7.3, 33.83], [-8.03, -5.19, 33.83], [-3.47, -8.35, 33.07], [-9.42, -4.23, 32.92], [-9.39, -8.26, 32.92], [-2.31, -6.16, 32.32], [-7.82, -6.33, 32.32], [-8.25, -2.03, 32.17], [-6.44, -7.3, 31.41], [-6.88, -0.98, 31.41], [-7.82, -8.34, 30.62], [-10.59, -8.41, 30.51], [-5.03, -8.28, 30.52], [-1.18, -1.97, 29.87], [-3.5, -6.28, 29.82], [-9.43, -6.23, 29.73], [-2.1, -7.31, 28.96], [-8.05, -5.18, 28.92], [-3.49, -8.33, 28.18], [-9.46, -4.25, 28.02], [-9.33, -8.22, 28.04], [-2.28, -6.29, 27.26], [-7.83, -6.26, 27.35], [-8.28, -1.99, 27.69], [-0.85, -2.93, 26.56], [-3.71, -5.21, 26.59], [-2.21, -4.0, 25.68], [-4.98, -7.89, 25.29], [-0.91, -1.5, 25.32], [-5.73, -4.11, 45.13], [-6.66, -2.9, 44.9], [-4.06, -2.08, 44.32], [-5.32, -3.16, 43.46], [-2.53, -0.93, 43.57], [-6.61, -4.18, 42.53], [-6.24, -8.31, 42.8], [-3.86, -4.2, 42.77], [-5.45, -1.92, 42.0], [-2.38, -2.13, 42.07], [-5.05, -6.27, 41.92], [-0.96, -3.08, 41.14], [-3.7, -5.2, 41.11], [-2.33, -4.13, 40.35], [-5.09, -4.17, 40.27], [-8.25, -4.1, 40.27], [-6.62, -6.17, 39.6], [-6.71, -2.09, 39.56], [-3.92, -2.03, 39.48], [-5.29, -3.08, 38.69], [-2.55, -0.98, 38.69], [-6.66, -4.14, 37.93], [-3.93, -0.01, 37.78], [-3.91, -4.05, 37.78], [-5.5, -1.94, 37.17], [-2.34, -2.12, 37.17], [-5.07, -6.24, 37.02], [-0.96, -3.08, 36.26], [-3.7, -5.19, 36.26], [-2.33, -4.14, 35.5], [-5.08, -4.23, 35.35], [-8.24, -4.05, 35.35], [-6.65, -6.16, 34.74], [-6.67, -2.12, 34.74], [-3.92, -2.03, 34.59], [-5.29, -3.08, 33.83], [-2.55, -0.98, 33.83], [-6.66, -4.14, 33.07], [-3.93, -0.01, 32.92], [-3.91, -4.05, 32.92], [-5.5, -1.94, 32.32], [-2.34, -2.12, 32.32], [-5.07, -6.24, 32.17], [-0.96, -3.08, 31.41], [-3.7, -5.19, 31.41], [-2.34, -4.13, 30.62], [-5.12, -4.21, 30.54], [-8.23, -4.08, 30.5], [-6.66, -6.19, 29.85], [-6.68, -2.07, 29.84], [-3.95, -2.01, 29.77], [-5.29, -3.1, 29.0], [-2.57, -0.97, 28.96], [-6.65, -4.13, 28.18], [-3.95, -0.02, 28.02], [-3.84, -4.06, 28.11], [-5.44, -2.08, 27.34], [-2.39, -2.08, 27.43], [-5.09, -6.21, 27.52], [-6.34, -7.22, 26.5], [-6.92, -1.09, 26.62], [-7.67, -8.37, 25.72], [-8.07, -3.61, 25.58], [-6.5, -6.01, 25.04]], "relaxed_positions_A": [[-8.67, -0.0, 6.71], [-5.41, -2.56, 6.72], [-6.57, -1.65, 6.72], [-5.99, -2.11, 9.36], [-8.08, -0.46, 9.32], [-3.9, -3.75, 9.33], [-7.65, -4.21, 12.04], [-5.41, -2.57, 12.04], [-6.58, -1.65, 12.04], [-5.99, -2.11, 14.72], [-8.08, -0.46, 14.72], [-3.9, -3.75, 14.72], [-7.65, -4.21, 17.4], [-5.41, -2.57, 17.4], [-6.58, -1.65, 17.4], [-6.0, -2.11, 20.21], [-8.09, -0.45, 20.05], [-3.88, -3.76, 20.12], [-7.59, -4.36, 23.28], [-5.42, -2.53, 22.84], [-6.54, -1.66, 22.81], [-4.33, -0.0, 6.71], [-1.07, -2.56, 6.72], [-2.24, -1.65, 6.72], [-1.66, -2.11, 9.36], [-3.75, -0.46, 9.32], [-8.23, -3.75, 9.33], [-3.31, -4.21, 12.04], [-1.07, -2.57, 12.04], [-2.24, -1.65, 12.04], [-1.66, -2.11, 14.72], [-3.75, -0.46, 14.72], [-8.23, -3.75, 14.72], [-3.31, -4.21, 17.4], [-1.07, -2.57, 17.4], [-2.24, -1.65, 17.4], [-1.63, -2.09, 20.05], [-3.77, -0.46, 20.12], [-8.2, -3.79, 20.12], [-3.2, -4.13, 23.05], [-1.1, -2.52, 22.58], [-2.25, -1.68, 22.58], [-7.65, -4.22, 6.71], [-4.39, -6.78, 6.72], [-5.55, -5.86, 6.72], [-4.97, -6.32, 9.36], [-7.06, -4.67, 9.32], [-2.88, -7.97, 9.33], [-4.33, 0.0, 12.04], [-4.39, -6.78, 12.04], [-5.56, -5.86, 12.04], [-4.97, -6.32, 14.72], [-7.06, -4.67, 14.72], [-2.88, -7.96, 14.72], [-4.33, 0.0, 17.4], [-4.39, -6.78, 17.4], [-5.56, -5.86, 17.4], [-4.95, -6.34, 20.06], [-7.06, -4.68, 20.1], [-2.85, -7.99, 20.13], [-6.6, -8.34, 23.2], [-4.32, -6.66, 22.69], [-5.39, -5.79, 22.58], [-3.31, -4.22, 6.71], [-8.72, -6.78, 6.72], [-9.89, -5.86, 6.72], [-9.31, -6.32, 9.36], [-2.73, -4.67, 9.32], [-7.21, -7.97, 9.33], [0.0, 0.0, 12.04], [-8.72, -6.78, 12.04], [-9.89, -5.86, 12.04], [-9.31, -6.32, 14.72], [-2.73, -4.67, 14.72], [-7.21, -7.96, 14.72], [0.0, 0.0, 17.4], [-8.72, -6.78, 17.4], [-9.89, -5.86, 17.4], [-9.32, -6.34, 20.16], [-2.74, -4.66, 20.18], [-7.19, -7.97, 20.14], [-0.18, -0.07, 23.37], [-8.85, -6.89, 22.73], [-9.89, -5.95, 22.79], [-2.55, -8.31, 45.04], [-3.48, -7.1, 44.82], [-9.55, -6.27, 44.24], [-2.14, -7.36, 43.37], [-8.02, -5.13, 43.49], [-3.43, -8.38, 42.45], [-9.44, -4.08, 42.71], [-9.35, -8.4, 42.68], [-2.27, -6.11, 41.92], [-7.87, -6.33, 41.99], [-8.24, -2.04, 41.84], [-6.45, -7.27, 41.06], [-6.89, -0.97, 41.03], [-7.82, -8.32, 40.27], [-10.58, -8.37, 40.18], [-5.07, -8.3, 40.19], [-1.15, -1.94, 39.51], [-3.53, -6.29, 39.48], [-9.41, -6.22, 39.4], [-2.11, -7.28, 38.61], [-8.04, -5.17, 38.61], [-3.48, -8.33, 37.85], [-9.42, -4.21, 37.69], [-9.4, -8.24, 37.7], [-2.32, -6.14, 37.09], [-7.83, -6.32, 37.09], [-8.26, -2.01, 36.94], [-6.45, -7.28, 36.18], [-6.89, -0.96, 36.18], [-7.82, -8.33, 35.42], [-8.28, 0.0, 35.27], [-5.06, -8.24, 35.27], [-1.18, -1.93, 34.66], [-3.5, -6.32, 34.66], [-9.41, -6.23, 34.51], [-2.11, -7.28, 33.75], [-8.04, -5.17, 33.75], [-3.48, -8.33, 32.99], [-9.42, -4.21, 32.84], [-9.4, -8.24, 32.84], [-2.32, -6.14, 32.23], [-7.83, -6.32, 32.23], [-8.26, -2.01, 32.08], [-6.45, -7.28, 31.32], [-6.89, -0.96, 31.32], [-7.82, -8.33, 30.57], [-10.57, -8.4, 30.43], [-5.06, -8.27, 30.44], [-1.2, -1.94, 29.82], [-3.48, -6.27, 29.77], [-9.43, -6.23, 29.64], [-2.11, -7.29, 28.89], [-8.06, -5.17, 28.86], [-3.49, -8.32, 28.14], [-9.45, -4.24, 27.95], [-9.36, -8.2, 27.95], [-2.32, -6.27, 27.23], [-7.82, -6.26, 27.33], [-8.29, -1.97, 27.61], [-0.87, -2.92, 26.51], [-3.74, -5.21, 26.53], [-2.23, -4.0, 25.67], [-4.98, -7.92, 25.31], [-0.96, -1.5, 25.26], [-5.74, -4.1, 45.04], [-6.67, -2.88, 44.82], [-4.07, -2.06, 44.24], [-5.33, -3.14, 43.37], [-2.54, -0.92, 43.49], [-6.62, -4.16, 42.45], [-6.25, -8.3, 42.71], [-3.86, -4.18, 42.68], [-5.46, -1.9, 41.92], [-2.39, -2.12, 41.99], [-5.05, -6.25, 41.84], [-0.97, -3.06, 41.06], [-3.71, -5.18, 41.03], [-2.34, -4.11, 40.27], [-5.1, -4.16, 40.18], [-8.25, -4.09, 40.19], [-6.63, -6.16, 39.51], [-6.72, -2.07, 39.48], [-3.93, -2.01, 39.4], [-5.3, -3.07, 38.61], [-2.56, -0.96, 38.61], [-6.67, -4.12, 37.85], [-3.94, 0.0, 37.69], [-3.92, -4.03, 37.7], [-5.51, -1.93, 37.09], [-2.35, -2.1, 37.09], [-5.08, -6.23, 36.94], [-0.96, -3.07, 36.18], [-3.71, -5.17, 36.18], [-2.33, -4.12, 35.42], [-5.09, -4.21, 35.27], [-8.25, -4.03, 35.27], [-6.66, -6.14, 34.66], [-6.68, -2.1, 34.66], [-3.93, -2.01, 34.51], [-5.3, -3.07, 33.75], [-2.56, -0.96, 33.75], [-6.67, -4.12, 32.99], [-3.94, 0.0, 32.84], [-3.92, -4.03, 32.84], [-5.51, -1.93, 32.23], [-2.35, -2.1, 32.23], [-5.08, -6.23, 32.08], [-0.96, -3.07, 31.32], [-3.71, -5.17, 31.32], [-2.34, -4.11, 30.57], [-5.1, -4.19, 30.44], [-8.26, -4.06, 30.42], [-6.69, -6.17, 29.8], [-6.67, -2.06, 29.78], [-3.95, -2.0, 29.67], [-5.29, -3.08, 28.91], [-2.58, -0.95, 28.89], [-6.66, -4.11, 28.15], [-3.94, -0.02, 27.96], [-3.88, -4.03, 28.0], [-5.48, -2.06, 27.28], [-2.38, -2.07, 27.4], [-5.1, -6.2, 27.48], [-6.35, -7.21, 26.46], [-6.95, -1.07, 26.55], [-7.68, -8.35, 25.7], [-8.1, -3.57, 25.52], [-6.51, -5.99, 25.03]], "largest_force_eV_per_A": 0.146}, "notes_on_the_results": {"warnings": ["The slab of BaO₂ carries a field, by which its levels are put 0.21 eV higher at the interface than in its middle. The values are less sure for that.", "The slab of TeO₃ carries a field, by which its levels are put 0.55 eV higher at the interface than in its middle. The values are less sure for that.", "Alone, the slab of TeO₃ has states deep in its gap, as a face that isn't fully reconstructed does. Its bare levels, the dipole and the work may therefore be far from a real surface's, and so may the line-up where the crystals hardly bond.", "The joined cell has next to no gap in r²SCAN, so the offsets depend on how the states there are filled."]}, "run_times": ["structure search with the learned potential PET-MAD and D3 (212 atoms): 709 s on 16 vCPUs (AMD EPYC).", "r²SCAN+rVV10 potentials and edges of a bulk crystal in our DFT code, 2 runs (3 to 8 atoms): 4 to 7 s each on 16 vCPUs (Intel Xeon).", "HSE06 band edges of a bulk crystal in our DFT code, 2 runs (3 to 8 atoms): 8 to 11 s each on 16 vCPUs (AMD EPYC).", "r²SCAN+rVV10 relaxation of a slab in our DFT code, 5 runs (84 to 212 atoms): 51 to 1,277 s each on 16 vCPUs (Intel Xeon).", "r²SCAN+rVV10 single point of a slab in our DFT code, 5 runs (84 to 212 atoms): 48 to 885 s each on 16 vCPUs (AMD EPYC, Intel Xeon)."]}